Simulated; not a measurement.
{"formula": "Y3CuSn2", "space_group": "Pnma", "property": "Bader charges", "method": {"name": "r²SCAN, with Bader's analysis of the density", "program": "our DFT code", "known_error": "In our tests on over 100 crystals, our DFT code's and VASP's mean charges of an element differed by 0.01 e in the median, and by about 0.3 e at most, in perchlorates, where our DFT code's match a calculation with all the electrons."}, "notes": ["Sites are numbered by element in the order of the structure's list, and are given only where an element's atoms differ by 0.05 e or more.", "A Bader charge is not an oxidation state: in a salt it's usually smaller, and in an alloy it also counts how the atoms share the space.", "Our own script averages the atoms' charges, and gives any maximum of the density on a bond between two like atoms of a non-metal or metalloid to those atoms.", "Electrons between the atoms, as in an electride, count as an atom's unless the density has a maximum there.", "The values leave out spin–orbit coupling."], "values": {"mean_charges_e": {"Y": 1.56, "Cu": -1.08, "Sn": -1.8}, "charges_of_unlike_sites_e": {"Y1": 1.6, "Y2": 1.55, "Y3": 1.54, "Sn1": -1.94, "Sn2": -1.67}, "mean_basin_volumes_Å3": {"Y": 18.5, "Cu": 22.5, "Sn": 39.0}}, "structure": {"cell": {"a": 11.952, "b": 4.406, "c": 11.844}, "sites": [["Y", "4c", 0.0578, 0.25, 0.1257], ["Y", "4c", 0.2206, 0.25, 0.7963], ["Y", "4c", 0.374, 0.25, 0.0591], ["Cu", "4c", 0.1345, 0.25, 0.3582], ["Sn", "4c", 0.3099, 0.25, 0.4962], ["Sn", "4c", 0.4846, 0.25, 0.8155]], "relaxed_in": "r²SCAN", "starting_structure": "a guess, made by putting other elements into a known structure and scaling its cell"}, "ground_state": {"method": "r²SCAN", "program": "our DFT code", "energy_above_hull_meV_per_atom": 27, "magnetic_order": "none"}, "run_times": {"this_property": ["Our DFT code, r²SCAN single point with Bader charges (24 atoms, 144 k-points): 48 s on 16 vCPUs (Intel Xeon)."]}}